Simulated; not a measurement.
{"series": "Adsorption of TiCl4 on bare Al₂O₃", "what_changes": "its form and face", "about": "These values are gathered from the members' own records, and the series may have further members that aren't given here. A pair of members is compared in the methods that have both. The methods disagree on it if two put it in opposite orders, each by more than any stated margin, and it's otherwise too close to tell if one is within that margin. Signs are counted likewise. A percentage is null where the mean size is within the margin. Agreement between methods doesn't show that they're right.", "quantities": [{"quantity": "adsorption energy, in eV", "methods_and_checks": ["Plane-wave PAW DFT, with one adsorbate in a periodic slab's cell. A learned potential proposed the poses, r²SCAN+rVV10 relaxed the best, and the other functionals took its lowest structure, which they relaxed again on metals and left as it was elsewhere, so another form may be lower in them. Each value is for the lowest structure found in which the adsorbate stays whole, counted from the clean slab and the free adsorbate, and is negative for binding. A member that reacted in every start, or in effect in its lowest structure, is missing. Reactions weren't searched for and no barrier was calculated, so a member with no remark on a lower product may be only metastable too. Members can also differ in their cell, as each one's coverage shows, and unlike surfaces in their slab's thickness and in how fully they're ended."], "members": [{"member": "bare α-Al₂O₃(0001)", "note": "0.7 per nm²; Ti bonded to the surface's O at 1.96 Å, with 2 Ti–Cl bonds much stretched; its class is unchecked against measurements; its own record has a doubt", "r²SCAN+rVV10": -3.48, "rev-vdW-DF2": -3.15, "RPBE-D3": -3.04, "HSE06-D3": -3.72, "ωB97M-V": -3.47}, {"member": "bare α-Al₂O₃(1-102)", "note": "0.8 per nm²; Ti bonded to the surface's O at 1.93 Å; its class is unchecked against measurements", "r²SCAN+rVV10": -3.01, "rev-vdW-DF2": -2.63, "RPBE-D3": -2.56, "HSE06-D3": -3.34, "ωB97M-V": -3.1}, {"member": "bare amorphous Al₂O₃", "note": "0.9 per nm²; Ti bonded to the surface's O at 1.98 Å; the search also met a lower product of a reaction, at -3.07 eV in r²SCAN+rVV10; its class is unchecked against measurements. ", "r²SCAN+rVV10": -2.5, "rev-vdW-DF2": -2.19, "RPBE-D3": -1.96, "HSE06-D3": -2.68, "ωB97M-V": -2.47}], "agreement": {"margin": 0.05, "all methods": {"on_each_member's_sign": {"agree": 3, "disagree": 0}, "on_each_pair's_order": {"agree": 3, "disagree": 0}}, "rev-vdW-DF2 against r²SCAN+rVV10": {"on_each_member's_sign": {"agree": 3, "disagree": 0}, "on_each_pair's_order": {"agree": 3, "disagree": 0}, "mean_difference": 0.34, "mean_absolute_difference_as_percent_of_the_mean_size": 11.3, "mean_absolute_difference_in_changes_between_members_as_percent_of_their_mean_size": 7.1}, "RPBE-D3 against r²SCAN+rVV10": {"on_each_member's_sign": {"agree": 3, "disagree": 0}, "on_each_pair's_order": {"agree": 3, "disagree": 0}, "mean_difference": 0.477, "mean_absolute_difference_as_percent_of_the_mean_size": 15.9, "mean_absolute_difference_in_changes_between_members_as_percent_of_their_mean_size": 10.2}, "HSE06-D3 against r²SCAN+rVV10": {"on_each_member's_sign": {"agree": 3, "disagree": 0}, "on_each_pair's_order": {"agree": 3, "disagree": 0}, "mean_difference": -0.25, "mean_absolute_difference_as_percent_of_the_mean_size": 8.3, "mean_absolute_difference_in_changes_between_members_as_percent_of_their_mean_size": 15.3}, "ωB97M-V against r²SCAN+rVV10": {"on_each_member's_sign": {"agree": 3, "disagree": 0}, "on_each_pair's_order": {"agree": 3, "disagree": 0}, "mean_difference": -0.0167, "mean_absolute_difference_as_percent_of_the_mean_size": 1.4, "mean_absolute_difference_in_changes_between_members_as_percent_of_their_mean_size": 12.2}}}]}